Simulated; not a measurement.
{"property": "how strain changes a point defect's energies", "host": "β-Ga2O3", "formula": "Ga2O3", "defect": "N on a site of O paired with a vacancy of Ga", "symbol": "N_O–v_Ga", "method": "Plane-wave PAW DFT, in a supercell of 170 sites with one k-point away from Γ, Gaussian smearing of 0.01 eV and no symmetry, at 0 K and without vibrations, dispersion or spin–orbit coupling. Each charge starts from its own lowest site, structure and spin, which a search of many sites, rebonded shapes and random moves had found in r²SCAN and HSE06, without strain and with an older build. HSE06 relaxed the atoms to 0.005 eV/Å without strain, and to 0.01 at each strain of the series. DD-r²SCAN and r²SCAN each moved the atoms again, without strain. Each method has its own lattice and elastic constants, and its cutoff's middle is 510 eV in HSE06, 570 eV in DD-r²SCAN and 570 eV in r²SCAN. DD-r²SCAN is a dielectric-dependent global hybrid on r²SCAN, whose 26.5% of exact exchange is the inverse of r²SCAN's optical permittivity. G₀W₀ gives only the slope of the host's gap, on r²SCAN's orbitals and lattice and among 4×2×2 k-points, and warned that its gap or screening isn't converged. Each relaxed cell was searched for lower electronic states, with an open shell's net spin held. A strained one starts from the unstrained structure and magnetic order, so another form may come lower under strain. Dipoles come from the stress less the perfect supercell's, averaged over the defect's own symmetry. Charged formation energies have Kumagai and Oba's correction, with r²SCAN's static permittivity and its slope in the strain. Their dipoles take the band edge's own slope, in place of the program's estimated offset.", "known_error": "Against measurements, and as a share of their mean size, HSE06 missed the volumes of 12 dopants in Si, Ge, GaAs and diamond by 20% on average, the pressure shifts of 16 levels in Si, Ge, GaAs and InP by 19%, and the traceless dipoles of 6 defects in Si and diamond by 26%, with every clear sign right. Most of those levels' shifts are largely the band's own. No other host was checked, and so no oxide or nitride.", "definitions": "Strain and stress are positive in tension. The conventional cell's a lies along x and its b in the plane of x and y, and tensors are listed as xx, yy, zz, yz, xz and xy. The elastic dipole is minus the formation energy's slope in the strain, with the atoms' chemical potentials fixed. The relaxation volume is that energy's slope in the pressure, where 1 Å³ is 6.24 meV/GPa. It's the crystal's change of volume at a fixed number of sites. An atom's listed neighbours are only its nearest, and may leave out bonds that are over about a tenth longer. So these volumes and the series leave out the new site that a vacancy's atom may take elsewhere, which its formation volume and enthalpy would include. A charged defect's values depend on where its electrons go, and have the Fermi level tied to the valence band's top unless they name the conduction band. Where a strain splits either edge, dipoles and slopes take its mean, while the series takes the highest valence state and the lowest conduction one. Under biaxial strain the crystal is a film on the named plane with a free face, and under uniaxial stress a bar along the named direction with free sides, both by linear elasticity. The values hold only for the printed form and its copies under the host's symmetry. Any form on an unlike site or along an unlike bond wasn't strained, though it can lie close in energy and have slopes of the other sign.", "notes": ["By the search it can also take the charge -4, -3 and +1, at which it wasn't strained.", "All the methods share a supercell and k-point that needn't have the host's symmetry. Where an unpaired electron has nearly equal orbitals to choose from, that can pick one or turn the dipole.", "In HSE06 the correction for the charge's images gives +3 Å³ of the relaxation volume of the charge +4, which is less sure for that."], "host_crystal": {"space_group": "C2/m", "a_b_c_Å": {"HSE06": [12.279, 3.042, 5.808], "DD-r²SCAN": [12.163, 3.017, 5.77], "r²SCAN": [12.256, 3.04, 5.809]}, "β_in_HSE06_degrees": 103.8, "volume_per_atom_Å3": {"HSE06": 10.53, "DD-r²SCAN": 10.28, "r²SCAN": 10.51}, "bulk_modulus_GPa": {"HSE06": 181, "DD-r²SCAN": 197, "r²SCAN": 181}, "elastic_constants_in_HSE06_GPa": {"C11": 246, "C12": 127, "C13": 135, "C15": -19, "C22": 357, "C23": 81, "C25": 14, "C33": 358, "C35": 8, "C44": 52, "C46": 18, "C55": 76, "C66": 99}, "band_gap_eV": {"HSE06": 4.19, "DD-r²SCAN": 5.74, "r²SCAN": 3.02}, "gap_under_pressure_meV_per_GPa": {"HSE06": 46.3, "DD-r²SCAN": 44.7, "r²SCAN": 45.0, "G₀W₀": 53.8}, "dipole_to_add_per_unit_charge_for_the_conduction_band_in_HSE06_eV": [8.4, 7.8, 9.0, 0.0, -0.6, 0.0]}, "states": [{"charge": 4, "net_spin_μB": 0, "structure_in_HSE06": {"point_group_within_0.1_Å": "m", "in_words": "One N has 3 O at 1.23 to 1.24 Å, and lies 0.45 Å from a site of Ga, which in the perfect crystal has 4 neighbours at a mean 1.84 Å. A site of O, which in the perfect crystal has 4 neighbours at a mean 2.01 Å, is empty, with 3 Ga at 2.24 to 2.31 Å and 1 N at 2.28 Å from its middle. The host's other largest moves are O by 0.73 Å and O by 0.69 Å.", "nearest_atoms_Å": ["N -0.75 0.01 0.86", "O -0.16 0.01 1.94", "O -1.07 1.07 0.30", "O -1.05 -1.05 0.28", "Ga 2.88 -0.01 -0.14", "Ga 0.95 1.65 -2.43", "Ga 0.97 -1.67 -2.44"]}, "Bader_charges_and_volumes_in_HSE06": "N +1.00 e and 5.2 Å³; the perfect host's Ga +2.01 e and 7.7 Å³; the perfect host's O -1.34 e and 12.4 Å³", "elastic_dipole_eV": {"HSE06": [6.0, 2.3, 7.7, 0.0, 2.0, 0.0], "r²SCAN": [3.6, 1.2, 7.2, 0.0, 1.3, 0.0]}, "relaxation_volume_Å3": {"HSE06": 4.8, "DD-r²SCAN": 4.0, "r²SCAN": 3.5}, "relaxation_volume_with_the_Fermi_level_at_the_conduction_band_Å3": {"HSE06": 34.5, "DD-r²SCAN": 32.6, "r²SCAN": 32.3}, "slopes_of_the_formation_energy": {"meV_per_%_of_biaxial_strain": {"(0 0 1)": {"HSE06": -39, "r²SCAN": -5}}, "meV_per_%_of_strain_under_uniaxial_stress": {"[1 0 0]": {"HSE06": -36, "DD-r²SCAN": -33, "r²SCAN": -14}}}}, {"charge": 3, "net_spin_μB": 1, "structure_in_HSE06": {"point_group_within_0.04_Å": "m", "in_words": "One N has 3 O at 1.32 Å, and lies 0.33 Å from a site of Ga, which in the perfect crystal has 4 neighbours at a mean 1.84 Å. A site of O, which in the perfect crystal has 3 neighbours at a mean 1.91 Å, is empty, with 1 N at 2.10 Å and 2 Ga at 2.22 to 2.24 Å from its middle. The host's other largest moves are O by 0.60 Å, O by 0.58 Å and Ga by 0.31 Å. The largest moments, in μB, are 0.44 on N, 0.16 on O, 0.16 on O and 0.15 on O.", "nearest_atoms_Å": ["N -0.17 0.00 -1.04", "O -0.89 -1.10 -0.92", "O 0.80 0.00 -1.93", "O -0.88 1.10 -0.89", "Ga -0.25 -1.67 2.44", "Ga -0.24 1.70 2.45"]}, "Bader_charges_and_volumes_in_HSE06": "N +0.74 e and 7.3 Å³", "elastic_dipole_eV": {"HSE06": [0.4, -5.6, 4.4, 0.0, 3.7, 0.0], "DD-r²SCAN": [-0.9, -6.0, 4.0, 0.0, 4.0, 0.0], "r²SCAN": [-1.9, -6.0, 3.9, 0.0, 3.1, 0.0]}, "relaxation_volume_Å3": {"HSE06": -0.1, "DD-r²SCAN": -0.8, "r²SCAN": -1.2}, "relaxation_volume_with_the_Fermi_level_at_the_conduction_band_Å3": {"HSE06": 22.1, "DD-r²SCAN": 20.7, "r²SCAN": 20.4}, "slopes_of_the_formation_energy": {"meV_per_%_of_biaxial_strain": {"(0 0 1)": {"HSE06": 73, "DD-r²SCAN": 89, "r²SCAN": 98}}, "meV_per_%_of_strain_under_uniaxial_stress": {"[1 0 0]": {"HSE06": -19, "r²SCAN": 3}}}}], "levels": [{"transition": "(+4/+3)", "notes": ["These charges' lowest forms are different centres, on unlike sites, along unlike axes or with their parts exchanged. So this level and its shifts hold only if the defect can move from one to the other."], "above_the_valence_band_eV": {"HSE06": 1.76, "DD-r²SCAN": 2.18, "r²SCAN": 0.85}, "growth_of_its_distance_from_the_valence_band_meV_per_GPa": {"HSE06": -31, "DD-r²SCAN": -30, "r²SCAN": -29}, "growth_of_its_distance_from_the_conduction_band_meV_per_GPa": {"HSE06": 77, "DD-r²SCAN": 75, "r²SCAN": 74}}], "agreement_of_the_methods": "Each of the defect's volumes and slopes has 3 methods. Of the 10 that aren't close to zero, they differ on the sign of 1 (the uniaxial slope for the charge +3 on [1 0 0]), and their range is a median 27% of the largest size. They agree on the order of the charges' volumes.", "series_in_HSE06": {"hydrostatic_pressure": {"volume_change_%": [-1.5, 0.0, 1.5], "pressure_GPa": [2.8, 0.0, -2.63], "band_gap_eV": [4.316, 4.19, 4.065], "charge_+4": {"change_in_formation_energy_meV": [80, 0, -101], "the_same_at_the_conduction_band_meV": [583, 0, -602], "mean_distance_from_N_to_its_3_nearest_O_Å": [1.239, 1.239, 1.24]}, "charge_+3": {"change_in_formation_energy_meV": [-3, 0, -19], "the_same_at_the_conduction_band_meV": [374, 0, -394], "mean_distance_from_N_to_its_3_nearest_O_Å": [1.318, 1.319, 1.32]}, "(+4/+3)_between_different_centres_above_the_valence_band_eV": [1.681, 1.764, 1.846]}, "biaxial_strain_on_(0 0 1)": {"strain_%": [-2.0, -1.0, 0.0, 1.0, 2.0], "stress_GPa": [-7.17, -3.62, 0.0, 3.62, 7.17], "volume_change_per_unit_strain": 1.39, "band_gap_eV": [4.386, 4.293, 4.19, 4.038, 3.861], "rise_of_the_valence_top_beyond_its_mean_slope_meV": [-2, -1, 0, 41, 98], "charge_+4": {"change_in_formation_energy_meV": [-20, 17, 0, 91, 194], "the_same_at_the_conduction_band_meV": [763, 428, 0, -517, -1123], "mean_distance_from_N_to_its_3_nearest_O_Å": [1.238, 1.239, 1.239, 1.24, 1.24]}, "charge_+3": {"change_in_formation_energy_meV": [-220, -87, 0, 159, 315], "the_same_at_the_conduction_band_meV": [368, 221, 0, -297, -673], "mean_distance_from_N_to_its_3_nearest_O_Å": [1.316, 1.318, 1.319, 1.321, 1.322]}, "(+4/+3)_between_different_centres_above_the_valence_band_eV": [1.564, 1.66, 1.764, 1.832, 1.885]}, "uniaxial_stress_along_[1 0 0]": {"strain_%": [-1.0, 0.0, 1.0], "stress_GPa": [-1.6, 0.0, 1.59], "volume_change_per_unit_strain": 0.39, "band_gap_eV": [4.221, 4.19, 4.157], "charge_+4": {"change_in_formation_energy_meV": [26, 0, -37], "the_same_at_the_conduction_band_meV": [150, 0, -169], "mean_distance_from_N_to_its_3_nearest_O_Å": [1.24, 1.239, 1.239]}, "charge_+3": {"change_in_formation_energy_meV": [13, 0, -26], "the_same_at_the_conduction_band_meV": [106, 0, -125], "mean_distance_from_N_to_its_3_nearest_O_Å": [1.32, 1.319, 1.319]}, "(+4/+3)_between_different_centres_above_the_valence_band_eV": [1.751, 1.764, 1.775]}}, "run_times": ["HSE06 relaxation and search for lower states of the perfect supercell, in the DFT code (170 atoms): 29 s on one H200.", "HSE06 relaxation and search for lower states, in the DFT code, 2 runs (169 atoms): 28 to 34 s each on one H200.", "HSE06 relaxations and searches for lower states under strain of the perfect supercell, in the DFT code, 2 runs (170 atoms): 53 to 57 s each on one H200.", "HSE06 relaxations and searches for lower states under strain of the perfect supercell, in the DFT code (170 atoms): 91 s on one H100.", "HSE06 relaxations and searches for lower states under strain, in the DFT code, 2 runs (169 atoms): 202 to 239 s each on one H200.", "DD-r²SCAN relaxation and search for lower states of the perfect supercell, in the DFT code (170 atoms): 42 s on one H200.", "DD-r²SCAN relaxation and search for lower states, in the DFT code, 2 runs (169 atoms): 42 to 46 s each on one H200.", "r²SCAN relaxation and search for lower states of the perfect supercell, in the DFT code (170 atoms): 139 s on 8 vCPUs (AMD EPYC).", "r²SCAN relaxation and search for lower states, in the DFT code, 2 runs (169 atoms): 210 to 321 s each on 8 vCPUs (AMD EPYC)."]}